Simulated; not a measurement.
{"solid": "HfC", "about": "A crystal that was calculated as a possible film or rival in conductors' atomic layer deposition. It may be unstable, or no solid at these temperatures. It was relaxed from a database's structure, with no shaking. No other forms were searched, so this needn't be the lowest or the usual one.", "method": "Plane-wave PAW DFT, with no Hubbard U or spin–orbit coupling. rev-vdW-DF2 made the structures, and the other functionals are single points on those. Each energy had a search for lower electronic states, and is extrapolated to no smearing. optB88-vdW is close kin to rev-vdW-DF2, so their agreement shows little, and RPBE has no dispersion, which leaves layered and molecular crystals strained or unbound. Every functional's thermal terms come from rev-vdW-DF2's harmonic phonons (by phonopy), at a fixed volume, with no electronic, magnetic or configurational entropy. Melting, sublimation and other changes of phase are ignored.", "lab_check": "This sort of solid hasn't been checked against measurements here.", "formation_in_eV_an_atom": {"from": "solid Hf and graphite", "static_energy": {"rev-vdW-DF2": -1.012, "r²SCAN+rVV10": -1.12, "optB88-vdW": -1.021, "RPBE": -0.894}, "agreement_on_that": "The methods agree on the sign, and range over 0.23 eV an atom, or 22% of their mean.", "enthalpy_at_298_K": {"rev-vdW-DF2": -1.042, "r²SCAN+rVV10": -1.15, "optB88-vdW": -1.05, "RPBE": -0.923}, "free_energy_at_200_°C": {"rev-vdW-DF2": -1.02, "r²SCAN+rVV10": -1.127, "optB88-vdW": -1.028, "RPBE": -0.901}, "free_energy_at_300_°C": {"rev-vdW-DF2": -1.016, "r²SCAN+rVV10": -1.124, "optB88-vdW": -1.024, "RPBE": -0.897}, "free_energy_at_400_°C": {"rev-vdW-DF2": -1.013, "r²SCAN+rVV10": -1.121, "optB88-vdW": -1.021, "RPBE": -0.894}}, "in_rev-vdW-DF2": {"space_group": "Fm-3m (225)", "volume_in_Å³_an_atom": 12.44, "shortest_distances_in_Å": {"C–C": 3.277, "C–Hf": 2.317, "Hf–Hf": 3.277}, "structure": {"cell": {"a_Å": 3.277, "b_Å": 3.277, "c_Å": 3.277, "alpha": 60.0, "beta": 60.0, "gamma": 60.0}, "fractional_positions": "Hf 0.0000 0.0000 0.0000; C 0.5000 0.5000 0.5000"}, "phonons": {"atoms_in_the_supercell": 32, "highest_in_cm⁻¹_with_no_LO–TO_splitting": 712, "zero_point_energy_in_eV_an_atom": 0.067, "entropy_at_298_K_in_J/K_a_mole_of_formula_units": 40.2}}, "run_times": ["rev-vdW-DF2 relaxation of a crystal (2 atoms): 4 s on 16 vCPUs (AMD EPYC).", "rev-vdW-DF2 single point, with a search for lower electronic states (2 atoms): 8 s on 16 vCPUs (AMD EPYC).", "r²SCAN+rVV10 single point, with a search for lower electronic states (2 atoms): 12 s on 16 vCPUs (AMD EPYC).", "optB88-vdW single point, with a search for lower electronic states (2 atoms): 11 s on 16 vCPUs (Intel Xeon).", "RPBE single point, with a search for lower electronic states (2 atoms): 10 s on 16 vCPUs (Intel Xeon).", "rev-vdW-DF2 forces for phonopy's finite displacements, in the DFT code (32 atoms): 59 s on 16 vCPUs (AMD EPYC)."]}